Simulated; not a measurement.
{"series": "Pairs of an interstitial O with a defect on a site of In in bixbyite In2O3, at the charge -1", "what_changes": "the partner", "about": "These values are gathered from the members' own records, and the series may have further members that aren't given here. A pair of members is compared in the methods that have both. The methods disagree on it if two put it in opposite orders, each by more than any stated margin, and it's otherwise too close to tell if one is within that margin. Signs are counted likewise. A percentage is null where the mean size is within the margin. Agreement between methods doesn't show that they're right.", "quantities": [{"quantity": "the relaxation volume with the Fermi level tied to the valence band's edge, in Å³", "methods_and_checks": ["Plane-wave PAW DFT, from supercells' stresses, with each method on its own lattice. Against measurements, and as a share of their mean size, HSE06 missed the volumes of 12 dopants in Si, Ge, GaAs and diamond by 20% on average, the pressure shifts of 16 levels in Si, Ge, GaAs and InP by 19%, and the traceless dipoles of 6 defects in Si and diamond by 26%, with every clear sign right. Most of those levels' shifts are largely the band's own. No other host was checked, and so no oxide or nitride."], "members": [{"member": "Hf on a site of In", "HSE06": 6.6, "DD-r²SCAN": 6.4, "r²SCAN": 6.0}, {"member": "Si on a site of In", "HSE06": 6.1, "DD-r²SCAN": 5.6, "r²SCAN": 5.4}, {"member": "Sn on a site of In", "HSE06": 5.7, "DD-r²SCAN": 5.4, "r²SCAN": 5.5}, {"member": "Ti on a site of In", "HSE06": 3.4, "DD-r²SCAN": 3.0, "r²SCAN": 2.7}, {"member": "Zr on a site of In", "HSE06": 7.1, "DD-r²SCAN": 7.1, "r²SCAN": 6.9}], "agreement": {"margin": 0.7, "all methods": {"on_each_member's_sign": {"agree": 5, "disagree": 0}, "on_each_pair's_order": {"agree": 6, "disagree": 0, "too_close_to_tell": 4}}, "DD-r²SCAN against HSE06": {"on_each_member's_sign": {"agree": 5, "disagree": 0}, "on_each_pair's_order": {"agree": 7, "disagree": 0, "too_close_to_tell": 3}, "mean_difference": -0.28, "mean_absolute_difference_as_percent_of_the_mean_size": 4.8, "mean_absolute_difference_in_changes_between_members_as_percent_of_their_mean_size": 14.5}, "r²SCAN against HSE06": {"on_each_member's_sign": {"agree": 5, "disagree": 0}, "on_each_pair's_order": {"agree": 6, "disagree": 0, "too_close_to_tell": 4}, "mean_difference": -0.48, "mean_absolute_difference_as_percent_of_the_mean_size": 8.3, "mean_absolute_difference_in_changes_between_members_as_percent_of_their_mean_size": 18.1}}}]}